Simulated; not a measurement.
{"reaction": "Cu(dmap)2 + H → Cu(CH3N(CH2)CH2CH(CH3)O)(dmap) + H2", "what": "Abstraction in the gas: H takes H from C.", "abbreviations": {"dmap": "1-dimethylamino-2-propoxide, C5H12NO"}, "about": "One reaction of two uncharged molecules in the gas. The first is a precursor for atomic layer or chemical vapour deposition, a fragment of one or the product of its earlier exchanges, and the other a co-reactant, etchant, by-product or radical that it may meet. Such reactions run where doses overlap, and are only analogues of those on a surface. The reaction was listed by rule, so the same pair may react faster in another way, and its molecules may never have been made. Each is taken as a monomer, though some, such as BH3 and many of Al's, dimerise. Formulas show which atoms are joined, and no multiple bonds.", "method": {"program": "PySCF 2.15.1, in Gaussian basis sets with density fitting. Elements beyond Kr have scalar-relativistic core potentials, and lighter ones no relativity.", "search": "The learned potential OrbMol-v2 searched each molecule's shapes, conformers and spins. It sought the path from random guesses with the bonds half made, and by drawing the free molecules together, and followed each saddle down on both sides. Isomers of one complex are taken to interconvert freely.", "structures": "The lowest few forms of each molecule and the lowest path's saddles were relaxed in ωB97X-D3(BJ), in def2-TZVP with def2-SVP on C and H. So were that path's intermediates, and the reactants' complex and the deepest one where the potential binds them by over 34 kJ/mol, in one whole spin. That functional also gave the harmonic vibrations (by finite differences), the dipoles, the Mayer bond orders and the Hirshfeld charges, whose free atoms are spherical, spin-restricted Hartree–Fock ones.", "energies": "Single points on those structures in def2-TZVPD, with no counterpoise correction. ωB97M-V is the main method, and each molecule has the spin that is lowest in it. Open shells are unrestricted, and so is a singlet saddle, pair's complex or molecule with a partly filled d shell, where ωB97X-D3(BJ) finds that lower. Those states were tested for stability only in that functional, from which the others start. The d⁰ molecules of Cr, Ru and Os were tested too, unless a doubt says otherwise, but are taken as open shells only where all four functionals prefer that by 8 kJ/mol or more, since exact exchange favours it. Other singlet molecules are restricted and untested. r²SCAN has no exact exchange, and usually puts barriers too low. Spin–orbit coupling is left out, but for the levels of free O, OH and halogen atoms, which are from separate first-order PBE0 runs in our DFT code.", "thermal_terms": "Ideal gases at 1 bar, of rigid rotors with unscaled harmonic vibrations, each in one conformer. The entropy of modes under about 100 cm⁻¹ is damped by Grimme's formula. All the methods share these terms.", "rates": "Transition-state theory from the free reactants over each saddle, with Eckart's tunnelling. That is in series with their meeting, as hard spheres 5 Å across, and with the products' parting, by detailed balance with such a meeting (or for a single product, with its falling apart at kT/h). They're forward rates, in the limit of high pressure, with any complex in a steady state. An error of 10 kJ/mol changes one eightfold at 300 °C. The shared entropies' error can be tenfold too, and isn't in the spread."}, "known_errors": ["Against measurements on small molecules, ωB97M-V missed three of our five marks. Its reaction enthalpies are off by 7 kJ/mol on average (8%) in 27 cases with no transition metal, which passed, and by 20 (24%) in 14 with one, which missed. Its 16 rates of abstraction are off threefold on average, which passed. Its 12 other rates are off twentyfold, and their changes between like cases by 106%, which missed. The worst are its only two of transition metals: Ti(NMe2)4 with NH3 is ten million times too slow, for no known reason, and Fe(CO)4 with H2, which changes spin, 20,000 times too fast. Its 20 activation energies are off by 7 kJ/mol (42%), which missed. In that order CCSD(T), which lacks that Ti case, is off by 6%, 16%, elevenfold, eightfold and 21%. Four more cases have no calculated rate. Nearly all the rates are of silanes and germanes, and none is of Mo, W, Ru, Rh or Ir, nor of an exchange between centres, a silylation, an addition to an oxo or a transfer of O.", "In 47 random cases with a rate, most of them small, a separate search from other random starts gave one over ten times higher in 1 (2%), by 300,000 times, and over ten times lower in 2.", "DFT refines only the potential's lowest saddle for a stage, unless that fails. "], "molecules": {"Cu(dmap)2": {"spin": "doublet", "reacting_bonds": ["C–H 1.10 Å, order 0.96"], "charges_e": ["Cu +0.57", "C -0.07"], "dipole_D": 0.18, "symmetry_number": 2}, "H": {"spin": "doublet", "dipole_D": 0.0, "symmetry_number": 1}, "Cu(CH3N(CH2)CH2CH(CH3)O)(dmap)": {"spin": "singlet", "charges_e": ["Cu +0.50"], "dipole_D": 1.67, "symmetry_number": 1}, "H2": {"spin": "singlet", "reacting_bonds": ["H–H 0.76 Å, order 1.00"], "dipole_D": 0.0, "symmetry_number": 2}}, "reaction_enthalpy_at_298_K_kJ_mol": {"ωB97M-V": -97.8, "PW6B95-D3(BJ)": -115.5, "PBE0-D3(BJ)": -107.5, "r²SCAN-D4": -155.7, "range": "57.9 kJ/mol, 49% of their mean size", "signs": "agree"}, "of_which_zero_point_kJ_mol": -4.8, "reaction_entropy_at_298_K_J_mol_K": 14.5, "ωB97M-V_reaction_free_energy_at_1_bar_kJ_mol": {"100 °C": -103.1, "200 °C": -104.4, "300 °C": -105.7, "400 °C": -107.0}, "paths": [{"whole_spin": "singlet", "tries": 112, "path": "The lowest found. A lower one may exist.", "stages": [{"saddle_between": "the reactants' complex and the products' complex, by descents in DFT", "imaginary_mode_cm-1": "412i", "enthalpy_over_the_free_reactants_at_298_K_kJ_mol": {"ωB97M-V": 32.7, "PW6B95-D3(BJ)": 11.1, "PBE0-D3(BJ)": 10.8, "r²SCAN-D4": -30.2, "range": "62.9 kJ/mol, 297% of their mean size", "signs": "differ"}, "of_which_zero_point_kJ_mol": -2.9, "entropy_at_298_K_J_mol_K": -99.8, "parting": ["C–H 1.55 Å, order 0.35"], "forming": ["H–H 0.90 Å, order 0.53"], "other_bonds_between_the_two": ["Cu–H 1.78 Å, order 0.37"], "charge_on_the_first_reactants_atoms_e": 0.05, "spin_on_them": 0.08, "structure_Å": "Cu 0.00 0.00 0.00; C -0.47 1.11 -3.95; H 0.22 1.35 -4.78; H -1.13 1.98 -3.78; H -1.11 0.27 -4.26; C 0.27 0.75 -2.67; H 0.95 -0.10 -2.90; O -0.64 0.42 -1.67; C 1.16 1.92 -2.22; H 0.51 2.78 -1.98; H 1.86 2.23 -3.02; N 1.91 1.58 -1.01; C 2.87 0.62 -1.10; H 3.58 0.56 -0.27; H 2.03 -0.66 -0.81; H 3.24 0.36 -2.10; C 1.88 2.46 0.15; H 0.88 2.91 0.24; H 2.06 1.87 1.06; H 2.62 3.28 0.06; C 0.50 0.14 4.03; H 0.93 1.15 3.98; H 1.32 -0.57 4.24; H -0.21 0.10 4.87; C -0.16 -0.22 2.71; H -0.60 -1.24 2.82; O 0.77 -0.19 1.67; C -1.31 0.75 2.39; H -0.90 1.78 2.44; H -2.14 0.68 3.12; N -1.79 0.54 1.02; C -2.66 -0.64 0.91; H -2.15 -1.52 1.31; H -3.61 -0.49 1.46; H -2.89 -0.81 -0.15; C -2.44 1.71 0.45; H -3.37 1.96 0.99; H -1.76 2.57 0.51; H -2.65 1.52 -0.61; H 1.28 -1.08 -0.59"}], "lowest_complexes_found": [{"what": "the reactants' complex", "enthalpy_over_the_free_reactants_at_298_K_kJ_mol": {"ωB97M-V": -69.3, "PW6B95-D3(BJ)": -69.8, "PBE0-D3(BJ)": -68.2, "r²SCAN-D4": -107.3, "range": "39.1 kJ/mol, 50% of their mean size", "signs": "agree"}, "entropy_at_298_K_J_mol_K": -108.7, "parting": ["C–H 1.10 Å, order 0.95"], "forming": ["H–H 2.31 Å, order 0.00"], "other_bonds_between_the_two": ["Cu–H 1.42 Å, order 0.82"], "charge_on_the_first_reactants_atoms_e": 0.05}]}], "rates": {"°C": [100, 200, 300, 400], "log10_rate_constant_cm3_per_molecule_and_s": {"ωB97M-V": [-16.2, -15.1, -14.4, -13.9], "PW6B95-D3(BJ)": [-13.2, -12.7, -12.4, -12.2], "PBE0-D3(BJ)": [-13.1, -12.7, -12.4, -12.2], "r²SCAN-D4": [-8.7, -8.7, -8.9, -9.1], "range": [7.5, 6.4, 5.5, 4.8]}, "ωB97M-V_log10_chance_per_collision": [-7.5, -6.5, -5.8, -5.3], "ωB97M-V_limited_at_300_°C_by": "a saddle", "ωB97M-V_tunnelling_factor_at_the_highest_saddle": [1.1, 1.1, 1.0, 1.0]}, "doubts": ["Some of these results are doubtful; see the notes after them."], "notes_on_the_results": {"doubts": ["The singlet saddle mixes spins (⟨S²⟩ is 0.62 in ωB97M-V, for 0), so one determinant describes it poorly, and nothing was projected out."]}, "run_times": ["search over shapes, conformers and spins, with the learned potential OrbMol-v2, 2 runs (38 to 39 atoms): 195 to 197 s each on 16 vCPUs (AMD EPYC, Intel Xeon).", "ωB97X-D3(BJ) relaxations and vibrations, and single points in four functionals, in PySCF (39 atoms): 6,426 s on 32 vCPUs (AMD EPYC).", "ωB97X-D3(BJ) relaxations and vibrations, and single points in four functionals, in PySCF, 2 runs (1 to 2 atoms): 3 to 8 s each on 4 vCPUs (AMD EPYC).", "ωB97X-D3(BJ) relaxations and vibrations, and single points in four functionals, in PySCF (38 atoms): 14,129 s on 16 vCPUs (AMD EPYC).", "search over shapes, conformers and spins, with the learned potential OrbMol-v2 (2 atoms): 12 s on 4 vCPUs (Intel Xeon).", "search for a reaction's path, with the learned potential OrbMol-v2 (40 atoms): 3,848 s on 16 vCPUs (AMD EPYC).", "ωB97X-D3(BJ) saddle search and vibrations, and single points in four functionals, in PySCF (40 atoms): 17,011 s on 32 vCPUs (AMD EPYC).", "ωB97X-D3(BJ) relaxation of a complex, its vibrations, and single points in four functionals, in PySCF (40 atoms): 5,361 s on 32 vCPUs (Intel Xeon)."]}